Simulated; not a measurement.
{"formula": "Y7Hf", "space_group": "Fm-3m", "property": "Bader charges", "method": {"name": "r²SCAN, with Bader's analysis of the density", "program": "our DFT code", "known_error": "In our tests on over 100 crystals, our DFT code's and VASP's mean charges of an element differed by 0.01 e in the median, and by about 0.3 e at most, in perchlorates, where our DFT code's match a calculation with all the electrons."}, "notes": ["Sites are numbered by element in the order of the structure's list, and are given only where an element's atoms differ by 0.05 e or more.", "A Bader charge is not an oxidation state: in a salt it's usually smaller, and in an alloy it also counts how the atoms share the space.", "Our own script averages the atoms' charges, and gives any maximum of the density on a bond between two like atoms of a non-metal or metalloid to those atoms.", "The values leave out spin–orbit coupling."], "caution": "Some of these results are doubtful; see the notes after them.", "structure": {"cell": {"a": 10.062}, "sites": [["Y", "4a", 0, 0, 0], ["Y", "24d", 0, 0.25, 0.25], ["Hf", "4b", 0.5, 0.5, 0.5]], "relaxed_in": "r²SCAN", "starting_structure": "a guess, made by putting other elements into a known structure and scaling its cell"}, "values": {"mean_charges_e": null}, "ground_state": {"method": "r²SCAN", "program": "our DFT code", "energy_above_hull_meV_per_atom": 154, "magnetic_order": "antiferromagnetic"}, "notes_on_the_results": {"notes": ["A run for this analysis departs from the ground state's: a moment differs by 1.84 μB. So one of the two isn't converged, or they are in different states. For that reason its figures, which follow, don't count as the crystal's values.", "Bader charges, in e, as each element's mean: Y +0.44 and Hf −2.46.", "The density has maxima away from the nuclei, whose 0.61 electrons per formula unit belong to no atom.", "Where an element's atoms differ, their charges by site are: Y1 +0.19 and Y2 +0.41 to +0.56.", "The atoms' regions have mean volumes, in Å³, of: Y 27.9 and Hf 53.7. They leave out 2% of the cell, where the density is under 0.001 electrons per bohr³ or belongs to no atom.", "The remaining notes are on the crystal's structure and ground state.", "Only some starts reach its moments, and DFT often gives such a metal moments that the real one lacks, so this one's may not be real.", "In its magnetic order, a distortion strains the crystal by up to 0.7%, which is averaged out in the structure that is given."]}, "run_times": {"this_property": ["Our DFT code, r²SCAN single point with Bader charges (16 atoms, 196 k-points, spin-polarised): 5.2 min on 16 vCPUs (AMD EPYC)."]}}